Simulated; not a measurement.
{"formula": "Rb3VO3Se", "space_group": "P2_1/m", "property": "Bader charges", "method": {"name": "r²SCAN, with Bader's analysis of the density", "program": "our DFT code", "known_error": "In our tests on over 100 crystals, our DFT code's and VASP's mean charges of an element differed by 0.01 e in the median, and by about 0.3 e at most, in perchlorates, where our DFT code's match a calculation with all the electrons."}, "notes": ["A Bader charge is not an oxidation state: in a salt it's usually smaller, and in an alloy it also counts how the atoms share the space.", "Our own script averages the atoms' charges, and gives any maximum of the density on a bond between two like atoms of a non-metal or metalloid to those atoms.", "The remaining notes are on the crystal's structure and ground state.", "In a chromate or an alkali metal's vanadate, the gap in r²SCAN can be too wide, as four were by 15 to 23% in our tests."], "structure": {"cell": {"a": 6.908, "b": 6.125, "c": 9.35, "beta": 102.79}, "sites": [["Rb", "2e", 0.175, 0.25, 0.0332], ["Rb", "2e", 0.2557, 0.25, 0.4997], ["Rb", "2e", 0.7182, 0.25, 0.2326], ["V", "2e", 0.8118, 0.25, 0.7054], ["O", "2e", 0.6971, 0.25, 0.5262], ["O", "4f", 0.0473, 0.5243, 0.2515], ["Se", "2e", 0.5693, 0.25, 0.8509]], "relaxed_in": "r²SCAN", "starting_structure": "a guess, made by putting other elements into another crystal's structure, and relaxing or resizing it with learned potentials"}, "values": {"mean_charges_e": {"Rb": 0.84, "V": 2.06, "O": -1.13, "Se": -1.2}, "mean_basin_volumes_Å3": {"Rb": 27.6, "V": 8.4, "O": 19.3, "Se": 43.2}}, "ground_state": {"method": "r²SCAN", "program": "our DFT code", "energy_above_hull_meV_per_atom": 0, "magnetic_order": "none"}, "run_times": {"this_property": ["Our DFT code, r²SCAN single point with Bader charges (16 atoms, 96 k-points): 13 s on 16 vCPUs (Intel Xeon)."]}}